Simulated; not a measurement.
{"material": "Pn-3m Cu₂O(111) on P6₃/mmc LiNbO₂(0001)", "family": "junctions of semiconductors and insulators", "design": {"substrate": "LiNbO2", "film": "Cu2O", "fit": 1}, "method": "One abrupt interface between two stoichiometric slabs in vacuum, at 0 K, with the film strained to the substrate. Indices are on the axes of each space group's standard setting. Each crystal was relaxed beforehand in r²SCAN+rVV10 in VASP. The learned potential PET-MAD ranked its faces and endings, and with D3 chose the arrangement, and but for magnetic metals and some other magnets set the film's thinning and inner displacements and each slab's far face, which DFT holds as they are. r²SCAN+rVV10 in our DFT code (PAW, 480 eV, dipole correction) relaxed up to 6 Å on each side of the interface, and the same atoms of each slab alone, for up to three pairs of endings. The values are those of the pair with the highest work of separation less the cost of its two cuts, which is the potential's less what the bare slabs gain in DFT. Band edges are those of the unstrained bulk crystals in HSE06, plus any spin–orbit shift from r²SCAN in VASP, lined up by the atoms' potentials in each slab's middle, and followed to the interface along any field there.", "check_against_measurements": {"summary": "The valence offsets were compared with published measurements on 103 pairs, whatever face was measured, and the conduction offsets on 40, many of them derived from measured gaps. They were 0.91 and 0.93 eV off (root mean square). Half of the valence offsets were within 0.38 eV, but 19 missed by over 1 eV, and the worst by 3.9 eV. Sorted afterwards, those with a face that is said to be made neutral by a partly filled plane, or with a warning of a field, did no better than predicting no change, and those with a gap of over 6 eV were about 1.2 eV off. The work and the dipole are unchecked. About a fifth of the library was added after this comparison: most of its magnets, ordered alloys and semimetals, every crystal of over 24 atoms, and those with Pr, Nd or a noble gas.", "properties": {"valence offset": {"bar": "missed, with a mean error in a change of 0.92 eV, against a bar of 0.35 and 1.76 for predicting no change", "least_change_taken_as_resolved": "0.95 eV"}, "conduction offset": {"bar": "missed, with a mean error in a change of 0.70 eV, against a bar of 0.35 and 1.42 for predicting no change", "least_change_taken_as_resolved": "0.95 eV"}}}, "warnings": ["Nothing tests how far the two crystals would react in time, or whether this interface could be grown. Other faces, endings or oxygen contents can give very different values."], "caution": "Some of these results are doubtful; see the notes after them.", "substrate": {"formula": "LiNbO2", "space_group": "P6_3/mmc", "lattice_lengths_A": [2.896, 2.896, 10.366], "face": "(0001)", "cells_in_the_ending": 2, "outer_planes_before_relaxing": "Li, O₂ at 1.3 Å, Nb₂ at 2.6 Å", "on_the_relaxed_bare_face": "each element's outermost atom lies at a depth of 0.0 Å for Li, 0.9 Å for O and 2.2 Å for Nb", "hse06_gap_eV": 2.36, "r2scan_rvv10_gap_without_spin_orbit_coupling_eV": 1.85, "spin_orbit_coupling_included": true, "bare_ionisation_energy_eV": 1.79, "bare_electron_affinity_eV": -0.56}, "film": {"formula": "Cu2O", "space_group": "Pn-3m", "lattice_lengths_A": [4.24, 4.24, 4.24], "face": "(111)", "cells_in_the_ending": 1, "outer_planes_before_relaxing": "O, Cu₄ at 0.6 Å, O at 1.2 Å, O at 2.4 Å", "on_the_relaxed_bare_face": "each element's outermost atom lies at a depth of 0.0 Å for O and 0.8 Å for Cu", "note": "The lattice lengths are the unstrained crystal's, and the bare levels the strained film's.", "hse06_gap_eV": 1.95, "r2scan_rvv10_gap_without_spin_orbit_coupling_eV": 0.79, "spin_orbit_coupling_included": true, "bare_ionisation_energy_eV": 5.84, "bare_electron_affinity_eV": 3.88}, "fit": "1 cell of Cu₂O(111) on 4 of LiNbO₂(0001), with [01-1] along [11-20], in 29.1 Å² and 118 atoms; the film is strained by −3.4% and −3.4% in the plane and +5.8% along its normal", "values": {"valence_offset_eV": -1.32, "conduction_offset_eV": -1.73, "work_of_separation_J_per_m2": 0.99, "shortest_distance_across_A": 2.06, "interface_dipole_eV": 2.72, "alignment": "staggered (type II), with the lower conduction edge in Cu₂O and the higher valence edge in LiNbO₂"}, "standard_errors": {"valence_offset_eV": 0.2, "conduction_offset_eV": 0.2, "interface_dipole_eV": 0.2}, "definitions": {"valence_offset_eV": "The film's valence edge less the substrate's.", "conduction_offset_eV": "The film's conduction edge less the substrate's.", "work_of_separation_J_per_m2": "The energy to part the interface into two relaxed slabs, with the film still strained.", "shortest_distance_across_A": "The shortest distance between an atom of the substrate and one of the film.", "interface_dipole_eV": "How far joining raises the film's levels against the substrate's, from where a common vacuum level puts them.", "standard_errors": "Rough allowances for tied endings, a field in a slab, charge in r²SCAN's bands or a semimetal's gap on the k-mesh. They aren't statistical, and leave out the method's own error."}, "search": ["the learned potential PET-MAD, with D3's dispersion, relaxed 32 placings, and has a work of separation of 1.48 J/m² for this one", "LiNbO₂(0001) is made neutral by a partly filled outer plane, and ends, before relaxing and in 2 cells of its face, in Li, O₂ at 1.3 Å, Nb₂ at 2.6 Å", "Cu₂O ends, before relaxing and in one cell of its face, in O, Cu₄ at 0.6 Å, O at 1.2 Å, O at 2.4 Å"], "other_endings": [], "bonding": "shortest distance across 2.06 Å (O–Li, the film's atom first); contacts within 1.17 times their covalent radii and 0.7 Å of both atoms' shortest: O–Li 6.9 per nm² at 2.06–2.07 Å, Cu–Li 6.9 per nm² at 2.65 Å", "structure": {"cell_A": [[-5.792, 0.0, 0.0], [2.896, -5.016, 0.0], [0.0, 0.0, 57.6]], "symbols": "Li O O Nb Nb O O Li Li O O Nb Nb O O Li Li O O Nb Nb O O Li Li O O Nb Nb O O Li Li O O Nb Nb O O Li Li O O Nb Nb O O Li Li O O Nb Nb O O Li Li O O Nb Nb O O Li O Cu Cu Cu Cu O O Cu Cu Cu Cu O O Cu Cu Cu Cu O O Cu Cu Cu Cu O O Cu Cu Cu Cu O O Cu Cu Cu Cu O O Cu Cu Cu Cu O O Cu Cu Cu Cu O O Cu Cu Cu Cu O", "substrate_atoms": 64, "positions_from_the_learned_potential_A": [[-4.3, -2.49, 6.9], [0.03, -1.66, 7.74], [-1.47, -4.19, 7.81], [-1.46, -0.84, 9.06], [-2.88, -3.34, 9.12], [-0.01, -1.68, 10.4], [-1.43, -4.17, 10.43], [1.45, -2.51, 11.67], [-1.44, -2.5, 11.67], [-1.45, -0.84, 12.94], [-2.9, -3.34, 12.94], [0.0, -1.67, 14.26], [-1.45, -4.18, 14.26], [-1.45, -0.84, 15.58], [-2.9, -3.34, 15.58], [1.45, -2.51, 16.85], [-1.45, -2.51, 16.85], [0.0, -1.67, 18.12], [-1.45, -4.18, 18.12], [-1.45, -0.84, 19.44], [-2.9, -3.34, 19.44], [0.0, -1.67, 20.77], [-1.45, -4.18, 20.77], [1.44, -2.51, 22.06], [-1.44, -2.51, 22.05], [-1.44, -0.83, 23.3], [-2.91, -3.35, 23.27], [-0.0, -1.67, 24.64], [-1.46, -4.19, 24.58], [-1.49, -0.86, 25.92], [-2.88, -3.33, 25.86], [-1.46, -2.66, 27.08], [-2.85, -4.99, 6.9], [1.48, -4.16, 7.74], [-2.92, -1.68, 7.81], [-0.01, -3.35, 9.06], [-4.33, -0.83, 9.12], [1.44, -4.19, 10.4], [-2.88, -1.66, 10.43], [0.0, -0.01, 11.67], [0.01, -5.01, 11.67], [0.0, -3.34, 12.94], [-4.34, -0.84, 12.94], [1.45, -4.18, 14.26], [-2.9, -1.67, 14.26], [0.0, -3.34, 15.58], [-4.34, -0.84, 15.58], [0.0, 0.0, 16.85], [-2.9, -0.0, 16.85], [1.45, -4.18, 18.12], [-2.9, -1.67, 18.12], [0.0, -3.34, 19.44], [-4.34, -0.84, 19.44], [1.45, -4.18, 20.77], [-2.9, -1.67, 20.77], [2.89, -5.02, 22.05], [-2.88, -0.0, 22.05], [0.0, -3.34, 23.3], [-4.36, -0.84, 23.27], [1.45, -4.18, 24.64], [-2.91, -1.68, 24.6], [-0.03, -3.36, 25.89], [-4.33, -0.82, 25.86], [-0.15, -4.96, 27.08], [-0.89, -0.58, 50.7], [-0.87, -3.91, 49.96], [2.01, -3.98, 49.91], [0.52, -1.39, 49.9], [-2.29, -1.39, 49.91], [-3.78, -2.25, 49.25], [-0.89, -3.93, 48.07], [-3.78, -2.25, 47.4], [-0.89, -2.26, 47.33], [0.55, -4.76, 47.33], [-2.32, -4.76, 47.32], [-0.89, -0.58, 46.62], [-3.78, -2.25, 45.55], [-0.88, -0.58, 44.8], [-3.78, -0.58, 44.8], [-2.33, -3.09, 44.8], [0.56, -3.09, 44.8], [-0.88, -3.93, 44.06], [-0.88, -0.58, 42.96], [-0.88, -3.93, 42.21], [2.01, -3.93, 42.21], [0.56, -1.42, 42.21], [-2.33, -1.42, 42.21], [-3.78, -2.25, 41.47], [-0.88, -3.93, 40.37], [-3.78, -2.26, 39.63], [-0.88, -2.25, 39.62], [0.56, -4.76, 39.62], [-2.33, -4.76, 39.62], [-0.88, -0.58, 38.88], [-3.78, -2.25, 37.78], [-0.88, -0.58, 37.04], [-3.78, -0.58, 37.04], [-2.33, -3.09, 37.04], [0.56, -3.09, 37.03], [-0.88, -3.93, 36.29], [-0.88, -0.58, 35.19], [-0.88, -3.93, 34.45], [2.01, -3.93, 34.45], [0.56, -1.42, 34.45], [-2.33, -1.42, 34.44], [-3.78, -2.25, 33.7], [-0.91, -3.93, 32.62], [-3.91, -2.31, 31.86], [-0.93, -2.24, 31.92], [0.55, -4.79, 31.93], [-2.36, -4.77, 31.88], [-0.9, -0.59, 31.15], [-4.13, -2.4, 30.03], [-1.6, -0.87, 29.39], [-4.09, -0.67, 29.35], [-2.6, -3.2, 29.36], [0.18, -3.3, 29.4], [-1.23, -4.06, 28.48]], "relaxed_positions_A": [[-4.3, -2.49, 6.9], [0.03, -1.66, 7.74], [-1.47, -4.19, 7.81], [-1.46, -0.84, 9.06], [-2.88, -3.34, 9.12], [-0.01, -1.68, 10.4], [-1.43, -4.17, 10.43], [1.45, -2.51, 11.67], [-1.44, -2.5, 11.67], [-1.45, -0.84, 12.94], [-2.9, -3.34, 12.94], [0.0, -1.67, 14.26], [-1.45, -4.18, 14.26], [-1.45, -0.84, 15.58], [-2.9, -3.34, 15.58], [1.45, -2.51, 16.85], [-1.45, -2.51, 16.85], [0.0, -1.67, 18.12], [-1.45, -4.18, 18.12], [-1.45, -0.84, 19.44], [-2.9, -3.34, 19.44], [0.0, -1.67, 20.77], [-1.45, -4.18, 20.77], [1.43, -2.52, 22.06], [-1.45, -2.51, 22.05], [-1.45, -0.84, 23.32], [-2.92, -3.36, 23.3], [-0.01, -1.67, 24.66], [-1.47, -4.19, 24.6], [-1.5, -0.87, 25.95], [-2.88, -3.34, 25.88], [-1.47, -2.65, 27.03], [-2.85, -4.99, 6.9], [1.48, -4.16, 7.74], [-2.92, -1.68, 7.81], [-0.01, -3.35, 9.06], [-4.33, -0.83, 9.12], [1.44, -4.19, 10.4], [-2.88, -1.66, 10.43], [0.0, -0.01, 11.67], [0.01, -5.01, 11.67], [0.0, -3.34, 12.94], [-4.34, -0.84, 12.94], [1.45, -4.18, 14.26], [-2.9, -1.67, 14.26], [0.0, -3.34, 15.58], [-4.34, -0.84, 15.58], [0.0, 0.0, 16.85], [-2.9, 0.0, 16.85], [1.45, -4.18, 18.12], [-2.9, -1.67, 18.12], [0.0, -3.34, 19.44], [-4.34, -0.84, 19.44], [1.45, -4.18, 20.77], [-2.9, -1.67, 20.77], [2.88, -5.02, 22.05], [-2.89, 0.0, 22.05], [-0.0, -3.34, 23.32], [-4.36, -0.85, 23.3], [1.44, -4.18, 24.66], [-2.92, -1.68, 24.61], [-0.04, -3.37, 25.92], [-4.33, -0.83, 25.88], [-0.14, -4.97, 27.02], [-0.86, -0.56, 50.74], [-0.85, -3.9, 49.99], [2.04, -3.96, 49.95], [0.54, -1.38, 49.94], [-2.27, -1.37, 49.95], [-3.76, -2.24, 49.29], [-0.86, -3.91, 48.11], [-3.75, -2.23, 47.44], [-0.86, -2.25, 47.37], [0.57, -4.74, 47.36], [-2.3, -4.74, 47.36], [-0.86, -0.56, 46.66], [-3.76, -2.24, 45.59], [-0.86, -0.57, 44.84], [-3.75, -0.57, 44.84], [-2.31, -3.07, 44.84], [0.59, -3.07, 44.84], [-0.86, -3.91, 44.1], [-0.86, -0.57, 43.0], [-0.86, -3.91, 42.25], [2.04, -3.91, 42.25], [0.59, -1.4, 42.25], [-2.31, -1.4, 42.25], [-3.76, -2.24, 41.51], [-0.86, -3.91, 40.41], [-3.75, -2.24, 39.66], [-0.86, -2.24, 39.66], [0.59, -4.75, 39.66], [-2.31, -4.75, 39.66], [-0.86, -0.57, 38.92], [-3.76, -2.24, 37.82], [-0.86, -0.57, 37.07], [-3.75, -0.57, 37.07], [-2.31, -3.07, 37.07], [0.59, -3.07, 37.07], [-0.86, -3.91, 36.33], [-0.86, -0.57, 35.23], [-0.86, -3.91, 34.48], [2.04, -3.91, 34.48], [0.59, -1.4, 34.48], [-2.31, -1.4, 34.48], [-3.75, -2.24, 33.73], [-0.88, -3.92, 32.65], [-3.89, -2.3, 31.89], [-0.91, -2.23, 31.93], [0.57, -4.79, 31.94], [-2.33, -4.75, 31.91], [-0.86, -0.57, 31.16], [-4.12, -2.4, 30.06], [-1.61, -0.87, 29.43], [-4.07, -0.68, 29.35], [-2.61, -3.18, 29.36], [0.19, -3.3, 29.43], [-1.22, -4.05, 28.52]], "largest_force_eV_per_A": 0.017}, "notes_on_the_results": {"warnings": ["Alone, the slab of LiNbO₂ has states deep in its gap, as a face that isn't fully reconstructed does. Its bare levels, the dipole and the work may therefore be far from a real surface's, and so may the line-up where the crystals hardly bond.", "In r²SCAN's narrower gaps the two crystals' bands overlap, so charge that passes between them may make the offsets too small."]}, "run_times": ["structure search with the learned potential PET-MAD and D3 (118 atoms): 177 s on 16 vCPUs (AMD EPYC).", "r²SCAN+rVV10 potentials and edges of a bulk crystal in our DFT code, 2 runs (6 to 8 atoms): 6 to 8 s each on 16 vCPUs (AMD EPYC).", "HSE06 band edges of a bulk crystal in our DFT code, 2 runs (6 to 8 atoms): 5 to 9 s each on 16 vCPUs (AMD EPYC).", "r²SCAN+rVV10 relaxation of a slab in our DFT code, 2 runs (54 to 118 atoms): 91 to 1,162 s each on 16 vCPUs (AMD EPYC).", "r²SCAN+rVV10 single point of a slab in our DFT code, 2 runs (54 to 118 atoms): 38 to 263 s each on 16 vCPUs (AMD EPYC).", "r²SCAN+rVV10 relaxation of a slab in our DFT code (64 atoms): 88 s on 16 vCPUs (AMD EPYC).", "r²SCAN+rVV10 single point of a slab in our DFT code (64 atoms): 55 s on 16 vCPUs (AMD EPYC)."]}